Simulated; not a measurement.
{"material": "P6₃/mmc Ti(0001) on F-43m AlSb(111)B", "family": "metals on semiconductors and insulators", "design": {"substrate": "AlSb", "film": "Ti", "fit": 1}, "method": "One abrupt interface between two stoichiometric slabs in vacuum, at 0 K, with the film strained to the substrate. Indices are on the axes of each space group's standard setting. Each crystal was relaxed beforehand in r²SCAN+rVV10 in VASP. The learned potential PET-MAD ranked its faces and endings, and with D3 chose the arrangement, and but for magnetic metals and some other magnets set the film's thinning and inner displacements and each slab's far face, which DFT holds as they are. r²SCAN+rVV10 in our DFT code (PAW, 480 eV, dipole correction) relaxed up to 6 Å on each side of the interface, and the same atoms of each slab alone, for up to three pairs of endings. The values are those of the pair with the highest work of separation less the cost of its two cuts, which is the potential's less what the bare slabs gain in DFT. Band edges are those of the unstrained bulk crystals in HSE06, plus any spin–orbit shift from r²SCAN in VASP, lined up by the atoms' potentials in each slab's middle, and followed to the interface along any field there.", "check_against_measurements": {"summary": "The barriers were compared with published measurements on 249 pairs, whatever face was measured and with a pair's two barriers related by its measured gap, and were 0.45 eV off for electrons and 0.53 for holes (root mean square), with the largest misses on wide gaps. Their differences between two substrates under one metal beat predicting none, though for electrons only narrowly without the gaps of over 5 eV, but those between two metals on one substrate didn't: they were 0.44 eV off against 0.38, though 70% of those measured at 0.2 eV or more had the right sign. The works were compared with those of 62 pairs, mostly from liquid drops on ceramics or glass and then raised by 28% (the median by which the solid metals' calculated surface energies exceed their liquids' measured surface tensions), and were 0.76 J/m² too high on average, most of all on nitrides, SiC and diamond, and their differences were worse than predicting none (1.04 against 0.54 J/m²). The dipole is unchecked. Where two metals' barriers were calculated to differ by 0.65 eV or more, the measured difference was typically a third of that, so a ranking of metals is the calculation's, and may not hold in real contacts. The 25 electron barriers that were calculated at 0.6 eV or less, with 1.5 eV or more for holes, were 0.5 eV too low on average. About a fifth of the library was added after this comparison: most of its magnets, ordered alloys and semimetals, every crystal of over 24 atoms, and those with Pr, Nd or a noble gas. Eleven electron barriers with those metals, seven of them Cr's, were then 0.77 eV off, or 0.43 without Cr on BN, which was 2.2 eV too low. Three more were stopped unfinished.", "properties": {"electron barrier": {"bar": "missed, with an error in a change of substrate of 0.63 eV, against a bar of 0.40 and 1.31 for predicting no change", "least_change_taken_as_resolved": "0.65 eV"}, "hole barrier": {"bar": "missed, with an error in a change of substrate of 0.80 eV, against a bar of 0.40 and 1.71 for predicting no change", "least_change_taken_as_resolved": "0.8 eV"}}, "failed": {"a barrier's change between two metals on one substrate": "an error of 0.44 eV, against a bar of 0.40 and 0.38 for predicting no change", "work of separation": "an error in a change of 1.04 J/m², against a bar of 0.45 and 0.54 for predicting no change"}}, "known_limit": "Against measurements of liquid metals on crystals with a gap, this method's works of separation did worse than predicting no change. They are those of ideal, clean faces, and can be many times the measured ones, above all on diamond, SiC and nitrides. Our DFT code often warns that a k-mesh, which is shifted off Γ, lacks the crystal's symmetry. For 107 bulk crystals with that warning, the HSE06 gaps were within 0.1 eV of VASP's. Its effect on the slabs is untested.", "warnings": ["Nothing tests how far the two crystals would react in time, or whether this interface could be grown. Other faces, endings or oxygen contents can give very different values."], "caution": "Some of these results are doubtful; see the notes after them.", "substrate": {"formula": "AlSb", "space_group": "F-43m", "lattice_lengths_A": [6.165, 6.165, 6.165], "face": "(111)B", "cells_in_the_ending": 4, "outer_planes_before_relaxing": "Sb₃, Al₄ at 0.9 Å", "on_the_relaxed_bare_face": "each element's outermost atom lies at a depth of 0.0 Å for Sb and 1.2 Å for Al", "hse06_gap_eV": 1.55, "r2scan_rvv10_gap_without_spin_orbit_coupling_eV": 1.45, "spin_orbit_coupling_included": true, "bare_ionisation_energy_eV": 5.58, "bare_electron_affinity_eV": 4.03}, "film": {"formula": "Ti", "space_group": "P6_3/mmc", "lattice_lengths_A": [2.93, 2.93, 4.638], "face": "(0001)", "cells_in_the_ending": 1, "outer_planes_before_relaxing": "Ti, Ti at 2.3 Å", "note": "The lattice lengths are the unstrained crystal's, and the bare levels the strained film's.", "bare_work_function_eV": 4.72}, "fit": "9 cells of Ti(0001) on 4 of AlSb(111)B, with [2-1-10] along [10-1], in 65.8 Å² and 101 atoms; the film is strained by −0.8% and −0.8% in the plane and +0.6% along its normal", "values": {"electron_barrier_eV": 1.35, "hole_barrier_eV": 0.2, "work_of_separation_J_per_m2": 3.01, "shortest_distance_across_A": 2.71, "interface_dipole_eV": -0.66}, "standard_errors": {}, "definitions": {"electron_barrier_eV": "The substrate's conduction edge less the Fermi level.", "hole_barrier_eV": "The Fermi level less the substrate's valence edge.", "work_of_separation_J_per_m2": "The energy to part the interface into two relaxed slabs, with the film still strained.", "shortest_distance_across_A": "The shortest distance between an atom of the substrate and one of the film.", "interface_dipole_eV": "How far joining raises the film's levels against the substrate's, from where a common vacuum level puts them."}, "search": ["the learned potential PET-MAD, with D3's dispersion, relaxed 32 placings of 2 pairs of endings, and has a work of separation of 3.12 J/m² for this one", "AlSb(111)B is made neutral by a partly filled outer plane, and ends, before relaxing and in 4 cells of its face, in Sb₃, Al₄ at 0.9 Å", "Ti ends, before relaxing and in one cell of its face, in Ti, Ti at 2.3 Å"], "other_endings": ["in the same DFT with AlSb ending in Al, Sb₄ at 2.7 Å, which ranks 0.39 J/m² behind: electron barrier 1.07 eV, hole barrier 0.48 eV, dipole +0.38 eV and work of separation 2.49 J/m², with a bare ionisation energy of 4.82 eV for AlSb and Ti–Al nearest across (its joined cell's furthest atom, of Al, moved 3.13 Å; less sure, for states deep in a bare slab's gap, a rearranged joined cell and a rearranged bare slab)"], "bonding": "shortest distance across 2.71 Å (Ti–Sb, the film's atom first); contacts within 1.17 times their covalent radii and 0.7 Å of both atoms' shortest: Ti–Sb 13.7 per nm² at 2.71–2.92 Å, Ti–Al 18.2 per nm² at 2.81–3.00 Å", "structure": {"cell_A": [[8.719, 0.0, 0.0], [4.359, 7.551, 0.0], [0.0, 0.0, 48.0]], "symbols": "Sb Al Al Al Al Sb Sb Sb Sb Al Al Al Al Sb Sb Sb Sb Al Al Al Al Sb Sb Sb Sb Al Al Al Al Sb Sb Sb Sb Al Al Al Al Sb Sb Sb Sb Al Al Al Al Sb Sb Sb Sb Al Al Al Al Sb Sb Sb Ti Ti Ti Ti Ti Ti Ti Ti Ti Ti Ti Ti Ti Ti Ti Ti Ti Ti Ti Ti Ti Ti Ti Ti Ti Ti Ti Ti Ti Ti Ti Ti Ti Ti Ti Ti Ti Ti Ti Ti Ti Ti Ti Ti Ti", "substrate_atoms": 56, "positions_from_the_learned_potential_A": [[10.89, 6.29, 6.62], [12.84, 7.41, 8.3], [10.91, 4.04, 8.31], [8.96, 7.42, 8.31], [6.55, 3.78, 9.24], [2.18, 1.25, 8.84], [4.34, 5.05, 9.54], [6.55, 1.23, 9.53], [8.76, 5.05, 9.54], [2.18, 1.26, 11.8], [4.37, 5.03, 12.17], [6.54, 1.27, 12.17], [8.71, 5.03, 12.17], [4.36, 2.52, 12.95], [6.54, 6.29, 12.95], [8.72, 2.52, 12.95], [10.9, 6.29, 12.95], [4.36, 2.52, 15.62], [6.54, 6.29, 15.62], [8.72, 2.52, 15.62], [10.9, 6.29, 15.62], [6.54, 3.78, 16.51], [8.72, 7.55, 16.51], [10.9, 3.78, 16.51], [0.0, 0.0, 16.51], [6.54, 3.78, 19.18], [8.72, 7.55, 19.18], [10.9, 3.78, 19.18], [0.0, 0.0, 19.18], [8.72, 5.03, 20.07], [6.54, 1.26, 20.07], [4.36, 5.03, 20.07], [2.18, 1.26, 20.07], [8.72, 5.03, 22.74], [6.54, 1.26, 22.74], [4.36, 5.03, 22.74], [2.18, 1.26, 22.74], [10.9, 6.29, 23.63], [8.72, 2.52, 23.63], [6.54, 6.29, 23.63], [4.36, 2.52, 23.63], [10.89, 6.29, 26.37], [8.66, 2.55, 26.28], [6.53, 6.24, 26.28], [4.39, 2.54, 26.28], [0.04, 0.03, 27.12], [2.17, 3.72, 27.12], [4.3, 0.03, 27.12], [6.53, 3.77, 27.33], [0.7, 0.41, 29.7], [2.18, 2.95, 29.7], [3.62, 0.41, 29.7], [6.54, 3.77, 30.17], [4.14, 5.16, 30.1], [6.51, 0.99, 30.1], [8.95, 5.16, 30.09], [12.36, 7.12, 41.38], [5.1, 6.29, 39.2], [12.37, 7.13, 36.83], [5.11, 6.35, 34.47], [12.39, 7.16, 32.14], [6.55, 7.12, 41.38], [8.01, 6.29, 39.2], [6.56, 7.13, 36.83], [7.97, 6.34, 34.48], [6.53, 6.99, 31.87], [9.45, 7.12, 41.38], [10.91, 6.29, 39.2], [9.46, 7.13, 36.83], [10.9, 6.29, 34.41], [9.39, 7.15, 32.15], [6.55, 2.09, 41.38], [8.01, 1.25, 39.2], [6.56, 2.09, 36.83], [8.08, 1.24, 34.48], [6.56, 2.21, 32.53], [9.45, 2.09, 41.38], [2.2, 1.25, 39.2], [9.46, 2.09, 36.83], [2.21, 1.25, 34.17], [9.36, 2.15, 31.88], [3.64, 2.09, 41.38], [5.1, 1.25, 39.2], [3.65, 2.09, 36.83], [5.03, 1.26, 34.47], [3.78, 2.17, 31.85], [5.09, 4.61, 41.38], [6.56, 3.77, 39.2], [5.1, 4.61, 36.83], [6.56, 3.77, 34.75], [5.2, 4.55, 32.54], [8.0, 4.61, 41.38], [9.46, 3.77, 39.2], [8.01, 4.61, 36.83], [9.49, 3.71, 34.48], [7.9, 4.55, 32.53], [10.91, 4.61, 41.38], [3.65, 3.77, 39.2], [10.92, 4.61, 36.83], [3.6, 3.71, 34.48], [10.91, 4.56, 32.14]], "relaxed_positions_A": [[10.89, 6.29, 6.62], [12.84, 7.41, 8.3], [10.91, 4.04, 8.31], [8.96, 7.42, 8.31], [6.55, 3.78, 9.24], [2.18, 1.25, 8.84], [4.34, 5.05, 9.54], [6.55, 1.23, 9.53], [8.76, 5.05, 9.54], [2.18, 1.26, 11.8], [4.37, 5.03, 12.17], [6.54, 1.27, 12.17], [8.71, 5.03, 12.17], [4.36, 2.52, 12.95], [6.54, 6.29, 12.95], [8.72, 2.52, 12.95], [10.9, 6.29, 12.95], [4.36, 2.52, 15.62], [6.54, 6.29, 15.62], [8.72, 2.52, 15.62], [10.9, 6.29, 15.62], [6.54, 3.78, 16.51], [8.72, 7.55, 16.51], [10.9, 3.78, 16.51], [0.0, 0.0, 16.51], [6.54, 3.78, 19.18], [8.72, 7.55, 19.18], [10.9, 3.78, 19.18], [0.0, 0.0, 19.18], [8.72, 5.03, 20.07], [6.54, 1.26, 20.07], [4.36, 5.03, 20.07], [2.18, 1.26, 20.07], [8.72, 5.03, 22.74], [6.54, 1.26, 22.74], [4.36, 5.03, 22.74], [2.18, 1.26, 22.74], [10.9, 6.29, 23.63], [8.72, 2.52, 23.63], [6.54, 6.29, 23.63], [4.36, 2.52, 23.63], [10.9, 6.29, 26.38], [8.67, 2.55, 26.28], [6.54, 6.23, 26.28], [4.4, 2.54, 26.28], [0.06, 0.03, 27.13], [2.18, 3.71, 27.12], [4.3, 0.03, 27.12], [6.53, 3.77, 27.37], [0.73, 0.42, 29.71], [2.2, 2.93, 29.7], [3.64, 0.44, 29.7], [6.54, 3.77, 30.2], [4.1, 5.18, 30.13], [6.53, 0.96, 30.13], [8.98, 5.18, 30.13], [12.35, 7.13, 41.4], [5.09, 6.29, 39.22], [12.36, 7.13, 36.85], [5.13, 6.35, 34.52], [12.41, 7.16, 32.23], [6.54, 7.13, 41.4], [8.0, 6.29, 39.22], [6.55, 7.13, 36.85], [7.96, 6.35, 34.51], [6.55, 6.99, 31.93], [9.44, 7.13, 41.4], [10.9, 6.29, 39.22], [9.45, 7.13, 36.85], [10.9, 6.29, 34.44], [9.41, 7.16, 32.21], [6.54, 2.09, 41.4], [8.0, 1.26, 39.22], [6.55, 2.1, 36.85], [8.07, 1.26, 34.52], [6.56, 2.22, 32.55], [9.44, 2.09, 41.4], [2.19, 1.26, 39.22], [9.45, 2.1, 36.85], [2.19, 1.26, 34.22], [9.35, 2.16, 31.94], [3.63, 2.09, 41.4], [5.09, 1.26, 39.22], [3.64, 2.1, 36.85], [5.01, 1.26, 34.51], [3.78, 2.18, 31.91], [5.08, 4.61, 41.4], [6.55, 3.77, 39.22], [5.09, 4.61, 36.85], [6.55, 3.78, 34.77], [5.21, 4.56, 32.55], [7.99, 4.61, 41.4], [9.45, 3.77, 39.22], [8.0, 4.61, 36.85], [9.48, 3.71, 34.51], [7.9, 4.55, 32.53], [10.9, 4.61, 41.4], [3.64, 3.77, 39.22], [10.91, 4.61, 36.85], [3.6, 3.7, 34.51], [10.91, 4.57, 32.21]], "largest_force_eV_per_A": 0.063}, "notes_on_the_results": {"warnings": ["The slab of AlSb carries a field, by which its levels are put 0.15 eV higher at the interface than in its middle. The values are less sure for that.", "Alone, the slab of AlSb has states deep in its gap, as a face that isn't fully reconstructed does. Its bare levels, the dipole and the work may therefore be far from a real surface's, and so may the line-up where the crystals hardly bond."]}, "run_times": ["structure search with the learned potential PET-MAD and D3 (101 atoms): 223 s on 16 vCPUs (AMD EPYC).", "r²SCAN+rVV10 potentials and edges of a bulk crystal in our DFT code (2 atoms): 8 s on 16 vCPUs (AMD EPYC).", "HSE06 band edges of a bulk crystal in our DFT code (2 atoms): 15 s on 16 vCPUs (AMD EPYC).", "r²SCAN+rVV10 relaxation of a slab in our DFT code, 5 runs (45 to 101 atoms): 27 to 264 s each on 16 vCPUs (AMD EPYC, Intel Xeon).", "r²SCAN+rVV10 single point of a slab in our DFT code, 5 runs (45 to 101 atoms): 55 to 757 s each on 16 vCPUs (AMD EPYC, Intel Xeon)."]}